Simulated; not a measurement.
{"material": "F-43m InAs(100) on I-42m Cu₂ZnSiTe₄(001)", "family": "junctions of semiconductors and insulators", "design": {"substrate": "Cu2ZnSiTe4", "film": "InAs", "fit": 1}, "method": "One abrupt interface between two stoichiometric slabs in vacuum, at 0 K, with the film strained to the substrate. Indices are on the axes of each space group's standard setting. Each crystal was relaxed beforehand in r²SCAN+rVV10 in VASP. The learned potential PET-MAD ranked its faces and endings, and with D3 chose the arrangement, and but for magnetic metals and some other magnets set the film's thinning and inner displacements and each slab's far face, which DFT holds as they are. r²SCAN+rVV10 in our DFT code (PAW, 480 eV, dipole correction) relaxed up to 6 Å on each side of the interface, and the same atoms of each slab alone, for up to three pairs of endings. The values are those of the pair with the highest work of separation less the cost of its two cuts, which is the potential's less what the bare slabs gain in DFT. Band edges are those of the unstrained bulk crystals in HSE06, plus any spin–orbit shift from r²SCAN in VASP, lined up by the atoms' potentials in each slab's middle, and followed to the interface along any field there.", "check_against_measurements": {"summary": "The valence offsets were compared with published measurements on 103 pairs, whatever face was measured, and the conduction offsets on 40, many of them derived from measured gaps. They were 0.91 and 0.93 eV off (root mean square). Half of the valence offsets were within 0.38 eV, but 19 missed by over 1 eV, and the worst by 3.9 eV. Sorted afterwards, those with a face that is said to be made neutral by a partly filled plane, or with a warning of a field, did no better than predicting no change, and those with a gap of over 6 eV were about 1.2 eV off. The work and the dipole are unchecked. About a fifth of the library was added after this comparison: most of its magnets, ordered alloys and semimetals, every crystal of over 24 atoms, and those with Pr, Nd or a noble gas.", "properties": {"valence offset": {"bar": "missed, with a mean error in a change of 0.92 eV, against a bar of 0.35 and 1.76 for predicting no change", "least_change_taken_as_resolved": "0.95 eV"}, "conduction offset": {"bar": "missed, with a mean error in a change of 0.70 eV, against a bar of 0.35 and 1.42 for predicting no change", "least_change_taken_as_resolved": "0.95 eV"}}}, "warnings": ["Nothing tests how far the two crystals would react in time, or whether this interface could be grown. Other faces, endings or oxygen contents can give very different values."], "caution": "Some of these results are doubtful; see the notes after them.", "substrate": {"formula": "Cu2ZnSiTe4", "space_group": "I-42m", "lattice_lengths_A": [5.952, 5.952, 11.845], "face": "(001)", "cells_in_the_ending": 1, "outer_planes_before_relaxing": "Cu, Te₂ at 1.4 Å, ZnSi at 3.0 Å (the cut goes through a plane of Cu₂, and leaves it partly filled, with Cu)", "on_the_relaxed_bare_face": "each element's outermost atom lies at a depth of 0.0 Å for Cu, 0.2 Å for Te, 1.7 Å for Zn and 1.8 Å for Si", "hse06_gap_eV": 0.88, "r2scan_rvv10_gap_without_spin_orbit_coupling_eV": 0.5, "spin_orbit_coupling_included": true, "bare_ionisation_energy_eV": 4.71, "bare_electron_affinity_eV": 3.83}, "film": {"formula": "InAs", "space_group": "F-43m", "lattice_lengths_A": [6.088, 6.088, 6.088], "face": "(100)", "cells_in_the_ending": 2, "outer_planes_before_relaxing": "In, As₂ at 1.5 Å", "on_the_relaxed_bare_face": "each element's outermost atom lies at a depth of 0.0 Å for In and 0.2 Å for As", "note": "The lattice lengths are the unstrained crystal's, and the bare levels the strained film's.", "hse06_gap_eV": 0.29, "r2scan_rvv10_gap_without_spin_orbit_coupling_eV": 0.12, "spin_orbit_coupling_included": true, "bare_ionisation_energy_eV": 4.68, "bare_electron_affinity_eV": 4.38}, "fit": "2 cells of InAs(100) on 1 of Cu₂ZnSiTe₄(001), with [001] along [100], in 35.4 Å² and 64 atoms; the film is strained by −2.2% and −2.2% in the plane and +2.8% along its normal", "values": {"valence_offset_eV": 0.52, "conduction_offset_eV": -0.07, "work_of_separation_J_per_m2": 1.16, "shortest_distance_across_A": 2.35, "interface_dipole_eV": 0.49, "alignment": "between types I and II, as the two conduction edges are nearly level"}, "standard_errors": {}, "definitions": {"valence_offset_eV": "The film's valence edge less the substrate's.", "conduction_offset_eV": "The film's conduction edge less the substrate's.", "work_of_separation_J_per_m2": "The energy to part the interface into two relaxed slabs, with the film still strained.", "shortest_distance_across_A": "The shortest distance between an atom of the substrate and one of the film.", "interface_dipole_eV": "How far joining raises the film's levels against the substrate's, from where a common vacuum level puts them."}, "search": ["the learned potential PET-MAD, with D3's dispersion, relaxed 32 placings of 2 pairs of endings, and has a work of separation of 1.17 J/m² for this one", "Cu₂ZnSiTe₄ ends, before relaxing and in one cell of its face, in Cu, Te₂ at 1.4 Å, ZnSi at 3.0 Å (the cut goes through a plane of Cu₂, and leaves it partly filled, with Cu)", "InAs(100) is made neutral by a partly filled outer plane, and ends, before relaxing and in 2 cells of its face, in In, As₂ at 1.5 Å"], "other_endings": ["in the same DFT with InAs ending in As, In₂ at 1.5 Å, which ranks 0.72 J/m² behind: valence offset +0.19 eV, conduction offset −0.40 eV, dipole +1.40 eV and work of separation 0.82 J/m², with a bare ionisation energy of 5.92 eV for InAs and As–Cu nearest across (its joined cell's furthest atom, of Cu, moved 1.47 Å; less sure, for a field in a slab, charge in r²SCAN's own bands, a rearranged joined cell, a rearranged bare slab and the start of a reaction or of mixing)"], "bonding": "shortest distance across 2.35 Å (As–Cu, the film's atom first); contacts within 1.17 times their covalent radii and 0.7 Å of both atoms' shortest: As–Cu 5.6 per nm² at 2.35 Å, In–Te 5.6 per nm² at 2.94 Å", "structure": {"cell_A": [[5.952, 0.0, 0.0], [0.0, 5.952, 0.0], [0.0, 0.0, 60.48]], "symbols": "Cu Te Te Zn Si Te Te Cu Cu Te Te Zn Si Te Te Cu Cu Te Te Zn Si Te Te Cu Cu Te Te Zn Si Te Te Cu In As As In In As As In In As As In In As As In In As As In In As As In In As As In In As As In", "substrate_atoms": 32, "positions_from_the_learned_potential_A": [[2.96, 0.04, 7.17], [1.22, 4.36, 7.31], [4.75, 1.61, 7.31], [2.97, 2.97, 8.81], [5.95, 5.95, 8.88], [4.49, 4.51, 10.41], [1.46, 1.44, 10.41], [5.95, 2.98, 11.84], [2.98, 5.95, 11.84], [4.42, 1.54, 13.26], [1.54, 4.42, 13.26], [5.95, 5.95, 14.8], [2.98, 2.98, 14.8], [1.54, 1.54, 16.33], [4.42, 4.42, 16.33], [2.98, 5.95, 17.76], [5.95, 2.98, 17.76], [1.44, 4.51, 19.18], [4.51, 1.44, 19.18], [2.98, 2.98, 20.72], [5.95, 5.95, 20.72], [4.51, 4.51, 22.26], [1.44, 1.44, 22.26], [5.95, 2.98, 23.68], [2.98, 5.95, 23.68], [4.41, 1.54, 25.11], [1.54, 4.41, 25.12], [5.95, 5.95, 26.62], [2.98, 2.97, 26.66], [1.45, 1.57, 28.18], [4.49, 4.37, 28.17], [5.95, 2.97, 29.77], [0.0, 2.96, 53.31], [1.76, 1.2, 53.14], [4.19, 4.72, 53.15], [5.95, 5.94, 51.51], [2.97, 2.97, 51.51], [1.48, 4.45, 49.93], [4.47, 1.49, 49.93], [5.95, 2.97, 48.37], [2.98, 5.94, 48.37], [1.49, 1.48, 46.81], [4.46, 4.46, 46.81], [5.95, 5.94, 45.24], [2.98, 2.97, 45.24], [1.49, 4.46, 43.68], [4.46, 1.48, 43.68], [5.95, 2.97, 42.12], [2.98, 5.94, 42.12], [1.49, 1.48, 40.55], [4.46, 4.46, 40.55], [5.95, 5.94, 38.99], [2.98, 2.97, 38.99], [1.49, 4.46, 37.42], [4.46, 1.48, 37.42], [5.95, 2.97, 35.86], [2.98, 5.94, 35.86], [1.5, 1.49, 34.31], [4.45, 4.45, 34.31], [5.95, 5.95, 32.78], [2.97, 2.97, 32.72], [1.3, 4.32, 31.18], [4.65, 1.62, 31.18], [2.97, 5.95, 30.13]], "relaxed_positions_A": [[2.96, 0.04, 7.17], [1.22, 4.36, 7.31], [4.75, 1.61, 7.31], [2.97, 2.97, 8.81], [5.95, 5.95, 8.88], [4.49, 4.51, 10.41], [1.46, 1.44, 10.41], [5.95, 2.98, 11.84], [2.98, 5.95, 11.84], [4.42, 1.54, 13.26], [1.54, 4.42, 13.26], [5.95, 5.95, 14.8], [2.98, 2.98, 14.8], [1.54, 1.54, 16.33], [4.42, 4.42, 16.33], [2.98, 5.95, 17.76], [5.95, 2.98, 17.76], [1.44, 4.51, 19.18], [4.51, 1.44, 19.18], [2.98, 2.98, 20.72], [5.95, 5.95, 20.72], [4.51, 4.51, 22.26], [1.44, 1.44, 22.26], [5.95, 2.98, 23.68], [2.98, 5.95, 23.68], [4.41, 1.54, 25.1], [1.54, 4.41, 25.1], [5.95, 5.95, 26.62], [2.98, 2.97, 26.66], [1.46, 1.57, 28.17], [4.49, 4.37, 28.17], [5.95, 2.97, 29.76], [0.0, 2.97, 53.32], [1.76, 1.2, 53.15], [4.19, 4.73, 53.16], [5.95, 5.94, 51.52], [2.97, 2.97, 51.52], [1.48, 4.45, 49.94], [4.47, 1.49, 49.94], [5.95, 2.97, 48.38], [2.98, 5.95, 48.38], [1.49, 1.48, 46.82], [4.46, 4.46, 46.82], [5.95, 5.95, 45.25], [2.98, 2.97, 45.25], [1.49, 4.46, 43.69], [4.46, 1.48, 43.69], [5.95, 2.97, 42.12], [2.98, 5.95, 42.12], [1.49, 1.48, 40.56], [4.46, 4.46, 40.56], [5.95, 5.95, 39.0], [2.98, 2.97, 39.0], [1.49, 4.46, 37.43], [4.46, 1.48, 37.43], [5.95, 2.97, 35.87], [2.98, 5.95, 35.87], [1.51, 1.49, 34.31], [4.44, 4.45, 34.31], [5.95, 5.95, 32.79], [2.97, 2.97, 32.72], [1.29, 4.32, 31.18], [4.65, 1.63, 31.18], [2.98, 5.95, 30.15]], "largest_force_eV_per_A": 0.006}, "notes_on_the_results": {"known_limit": "Our DFT code often warns that a k-mesh, which is shifted off Γ, lacks the crystal's symmetry. For 107 bulk crystals with that warning, the HSE06 gaps were within 0.1 eV of VASP's. Its effect on the slabs is untested. ", "warnings": ["Cu₂ZnSiTe₄'s bare levels, and so the dipole, are those of its partly filled plane, and may be far from a real surface's. So may the line-up, where the crystals hardly bond.", "InAs's bare levels, and so the dipole, are those of its partly filled plane, and may be far from a real surface's. So may the line-up, where the crystals hardly bond.", "r²SCAN all but closes InAs's gap, so its edges are less sure.", "Alone, the slab of Cu₂ZnSiTe₄ has rearranged, moving an atom of Cu by 1.2 Å. Its bare levels are that slab's, and the work is measured against it.", "Alone, the slab of InAs has rearranged, moving an atom of In by 1.2 Å. Its bare levels are that slab's, and the work is measured against it."]}, "run_times": ["structure search with the learned potential PET-MAD and D3 (64 atoms): 164 s on 16 vCPUs (AMD EPYC).", "r²SCAN+rVV10 potentials and edges of a bulk crystal in our DFT code, 2 runs (2 to 8 atoms): 4 to 8 s each on 16 vCPUs (AMD EPYC).", "HSE06 band edges of a bulk crystal in our DFT code, 2 runs (2 to 8 atoms): 6 to 17 s each on 16 vCPUs (AMD EPYC).", "r²SCAN+rVV10 relaxation of a slab in our DFT code, 5 runs (32 to 64 atoms): 34 to 162 s each on 16 vCPUs (AMD EPYC).", "r²SCAN+rVV10 single point of a slab in our DFT code, 5 runs (32 to 64 atoms): 17 to 79 s each on 16 vCPUs (AMD EPYC)."]}